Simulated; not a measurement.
{"title": "He dissolved in Ni₂Si, between its sites and at its vacancies", "series": ["He in silicides, at vacancies", "He in silicides, between the sites", "Light impurities in Ni₂Si, at Ni vacancies", "Light impurities in Ni₂Si, at Si vacancies", "Light impurities in Ni₂Si, between the sites"], "method": "Plane-wave PAW DFT in VASP 6.6.1, in a neutral periodic cell of the ideal crystal, of fixed size, with no spin–orbit coupling. The supercells have no spin, though PBEsol tested the guest's main structures for a moment. The learned potentials PET-MAD-S 1.6 and PET-OMAD-S 1.0 proposed structures and shaped the optimiser's steps, and give none of the values. r²SCAN relaxed them with quicker settings: a coarse 2×2×2 k-mesh, a smearing of 0.2 eV, a cutoff of 400 eV, and softer PAW datasets, some with fewer semicore shells. Those also gave the guest's force constants, by central differences with the host held still. Its final energies are single points at 500 eV, with the recommended or harder datasets, on a 6×6×5 mesh in the coarse mesh's density (Harris's energy), extrapolated from a smearing of 0.1 eV to none. For those each structure was given any symmetry that it had within 0.1 Å, and stretched to those datasets' lattice, which was relaxed at 800 eV. r²SCAN+rVV10, PBEsol and RPBE gave single points at those structures on the coarse mesh, stretched to each one's own lattice (for r²SCAN+rVV10 only to first order, by the pressure), and take r²SCAN's correction for the mesh and its force constants. Each relaxed its own gases and elements.", "search": "Each potential relaxed the guest from starts all over the crystal and within 2.8 Å of each vacancy, and shook the lowest forms. Forms with a neighbour of another element in the vacancy, and the guest at that neighbour's site, were also sought. r²SCAN screened the unlike low ones by single points, and relaxed the likeliest. A lower form can be missed, and the guest meets no other defect or guest. Twenty random cases were searched again, harder and from another seed but with the same potentials. They gave no lower interstitial, and one trap that was 0.04 eV lower. ", "definitions": "A solution energy is that of putting one guest atom in the crystal, in the lowest form found, and is positive where that costs energy. It's static unless it has the zero-point energies, of the guest and the gas alone. At a vacancy the guest may take the empty site or lie beside it, and the removed atom joins its own pure element (face-centred cubic Ni; diamond-cubic Si), so those energies are lower in a crystal that is poor in that element, and the sites are not for one equilibrium. A binding energy is that gained when an interstitial guest meets a vacancy that is already there. A solubility is the guests per host atom in equilibrium with 1 bar of each named gas, for an ideal gas and guests that don't meet. Above about −2 it only says how far the guest's activity must fall for the solution to be dilute, and any compound that the guest forms with the host would cap it. Values at a temperature count the guest's own harmonic vibrations and its equivalent places, but not the host's vibrations, expansion, melting or changes of phase, which can be worth a decade or two. A relaxation volume is the defect's swelling of the crystal at a fixed shape: the rise in the cell's pressure times its volume, over the bulk modulus for an even scaling of the perfect crystal. A free crystal's can differ much where the crystal is anisotropic or its atoms shift under pressure, and a small one even in sign. The strain energy is roughly what the even swelling would release, and hasn't been taken off.", "known_errors": "We found no sound measurement for this sort of guest and host, so these values are unchecked. In tests, a still finer mesh moved solution and binding energies by up to 0.07 eV (6%) in eight cases, harder datasets at 600 eV by up to 0.04 eV (1%) in six, and a self-consistent density moved five solution energies by up to 0.03 eV (1%). Seventeen metals' vacancies were within 3% of a second program's. The fine mesh's own correction can be 0.6 eV (20 to 60%), so the other methods, which borrow it, aren't wholly independent. The cell's size wasn't tested. Relaxation volumes come from the coarse mesh, and were up to 12% off for five interstitials, and probably about 20% for copper's vacancy, though one doubtful test gave 50%.", "host": {"name": "Ni₂Si", "structure": "Co₂Si type", "space_group": "Pnma (62)", "r²SCAN lattice constants, Å": [4.942, 3.697, 7.008], "r²SCAN bulk modulus, under a uniform stretch with no relaxation, GPa": 226, "supercell": "96 sites, about 10 Å or more from their images", "formation energy, eV per atom": {"r²SCAN": -0.54, "r²SCAN+rVV10": -0.55, "PBEsol": -0.63, "RPBE": -0.52}, "r²SCAN mean Bader charges, e": {"Ni": -0.29, "Si": 0.57}}, "forms": {"as an interstitial": {"solution energy, eV": {"from He gas": {"static": {"r²SCAN": 4.77, "r²SCAN+rVV10": 4.83, "PBEsol": 4.72, "RPBE": 4.59}, "with zero-point energies": {"r²SCAN": 4.9, "r²SCAN+rVV10": 4.95, "PBEsol": 4.84, "RPBE": 4.72}}}, "agreement": "r²SCAN, r²SCAN+rVV10, PBEsol and RPBE put the static solution energy from He gas from 4.59 to 4.83 eV, a spread of 5% of r²SCAN's value.", "log₁₀ of the solubility in this form": {"under He": {"100 °C": {"r²SCAN": -72.3, "r²SCAN+rVV10": -73.0, "PBEsol": -71.5, "RPBE": -69.8}, "400 °C": {"r²SCAN": -43.2, "r²SCAN+rVV10": -43.5, "PBEsol": -42.7, "RPBE": -41.8}, "800 °C": {"r²SCAN": -29.7, "r²SCAN+rVV10": -29.9, "PBEsol": -29.4, "RPBE": -28.8}}}, "r²SCAN's lowest form": {"form": "The guest lies 0.73 Å from the nearest site, which is one of Ni. Site with no atom of its own within 0.7 Å: Ni (0.7 Å from the guest). An atom of Ni (1.6 Å from the guest) lies off the sites, or shares one.", "guest's nearest atoms' distances, Å": {"Ni": [1.59, 2.04]}, "guest's Bader charge, e": -0.1, "guest's Bader volume, Å³": 3.6, "quanta of the guest's vibrations, meV": [67, 70, 111], "relaxation volume, Å³": 10.6, "strain energy of the fixed cell, eV": 0.08, "atoms around the guest (x y z from it, Å)": "Ni 0.06 0.00 1.59; Ni 0.85 0.00 -1.85; Ni -0.97 1.92 -0.95; Ni -0.97 -1.92 -0.95; Ni -2.40 0.00 0.13; Si 1.38 1.89 -0.57; Si 1.38 -1.89 -0.57; Ni 2.58 0.00 0.10; Si -1.50 0.00 -2.12; Si -1.26 1.83 1.37; Si -1.26 -1.83 1.37; Ni 1.64 1.84 1.75; Ni 1.64 -1.84 1.75; Ni -2.03 0.00 2.67"}}, "at the Ni vacancy": {"site": "Ni has 2 kinds of site, and its lowest vacancy found is on the Wyckoff site 4c alone, and on another site 4c with the guest, so the binding energy includes that move.", "lone vacancy's formation energy, eV": {"r²SCAN": 1.18, "r²SCAN+rVV10": 1.23, "PBEsol": 1.28, "RPBE": 1.16}, "solution energy, with the making of the vacancy, eV": {"from He gas": {"static": {"r²SCAN": 3.02, "r²SCAN+rVV10": 3.07, "PBEsol": 3.06, "RPBE": 2.98}, "with zero-point energies": {"r²SCAN": 3.13, "r²SCAN+rVV10": 3.18, "PBEsol": 3.17, "RPBE": 3.09}}}, "binding energy, eV": {"static": {"r²SCAN": 2.94, "r²SCAN+rVV10": 2.99, "PBEsol": 2.93, "RPBE": 2.77}, "with zero-point energies": {"r²SCAN": 2.96, "r²SCAN+rVV10": 3.01, "PBEsol": 2.95, "RPBE": 2.79}}, "agreement": "r²SCAN, r²SCAN+rVV10, PBEsol and RPBE put the static binding energy from 2.77 to 2.99 eV, a spread of 7% of r²SCAN's value.", "log₁₀ of the vacancies per host atom that would trap half of the guests": {"100 °C": {"r²SCAN": -40.5, "r²SCAN+rVV10": -41.1, "PBEsol": -40.4, "RPBE": -38.2}, "400 °C": {"r²SCAN": -22.7, "r²SCAN+rVV10": -23.1, "PBEsol": -22.6, "RPBE": -21.4}, "800 °C": {"r²SCAN": -14.5, "r²SCAN+rVV10": -14.7, "PBEsol": -14.4, "RPBE": -13.7}}, "in r²SCAN": {"form": "The guest is on a site of Ni, 0.02 Å from its centre.", "guest's nearest atoms' distances, Å": {"Si": [2.37, 2.37, 2.46, 2.55, 2.55], "Ni": [2.54, 2.55, 2.55, 2.55, 2.57, 2.71, 2.71, 2.71]}, "guest's Bader charge, e": -0.11, "guest's Bader volume, Å³": 4.8, "quanta of the guest's vibrations, meV": [65, 71, 78], "relaxation volume, Å³": 1.2, "strain energy of the fixed cell, eV": 0.0, "atoms around the guest (x y z from it, Å)": "Si -1.35 -1.84 -0.64; Si -1.35 1.84 -0.64; Si 0.86 0.00 -2.31; Ni 2.46 0.00 0.64; Ni 1.43 1.84 -1.03; Ni 1.43 -1.84 -1.03; Ni 0.61 0.00 2.47; Si 1.20 1.86 1.27; Si 1.20 -1.86 1.27; Ni -2.50 0.00 0.58; Ni -1.95 0.00 -1.88; Ni -1.09 1.87 1.64; Ni -1.09 -1.87 1.64; Si -1.65 0.00 2.82; Ni -0.45 -1.81 -2.81; Ni -0.45 1.81 -2.81"}}, "at the Si vacancy": {"lone vacancy's formation energy, eV": {"r²SCAN": 2.07, "r²SCAN+rVV10": 2.19, "PBEsol": 2.38, "RPBE": 1.83}, "solution energy, with the making of the vacancy, eV": {"from He gas": {"static": {"r²SCAN": 4.17, "r²SCAN+rVV10": 4.28, "PBEsol": 4.42, "RPBE": 3.95}, "with zero-point energies": {"r²SCAN": 4.25, "r²SCAN+rVV10": 4.36, "PBEsol": 4.51, "RPBE": 4.03}}}, "binding energy, eV": {"static": {"r²SCAN": 2.68, "r²SCAN+rVV10": 2.73, "PBEsol": 2.67, "RPBE": 2.47}, "with zero-point energies": {"r²SCAN": 2.72, "r²SCAN+rVV10": 2.78, "PBEsol": 2.71, "RPBE": 2.52}}, "agreement": "r²SCAN, r²SCAN+rVV10, PBEsol and RPBE put the static binding energy from 2.47 to 2.73 eV, a spread of 10% of r²SCAN's value.", "log₁₀ of the vacancies per host atom that would trap half of the guests": {"100 °C": {"r²SCAN": -37.4, "r²SCAN+rVV10": -38.1, "PBEsol": -37.2, "RPBE": -34.6}, "400 °C": {"r²SCAN": -21.1, "r²SCAN+rVV10": -21.5, "PBEsol": -21.0, "RPBE": -19.6}, "800 °C": {"r²SCAN": -13.6, "r²SCAN+rVV10": -13.9, "PBEsol": -13.5, "RPBE": -12.6}}, "in r²SCAN": {"form": "The guest is on a site of Si, 0.06 Å from its centre.", "guest's nearest atoms' distances, Å": {"Ni": [2.29, 2.29, 2.37, 2.39, 2.42, 2.42, 2.47, 2.64, 2.64, 2.71]}, "guest's Bader charge, e": -0.1, "guest's Bader volume, Å³": 4.9, "quanta of the guest's vibrations, meV": [51, 55, 57], "relaxation volume, Å³": -0.7, "strain energy of the fixed cell, eV": 0.0, "atoms around the guest (x y z from it, Å)": "Ni 0.57 1.88 1.18; Ni 0.57 -1.88 1.18; Ni 2.35 0.00 0.30; Ni -0.13 0.00 -2.39; Ni -1.29 -1.91 -0.76; Ni -1.29 1.91 -0.76; Ni -0.85 0.00 2.31; Ni 1.21 -1.92 -1.33; Ni 1.21 1.92 -1.33; Ni -2.69 0.00 0.32; Si -2.35 0.00 -1.91; Si 2.34 0.00 -1.97; Si -1.99 -1.82 1.49; Si -1.99 1.82 1.49; Ni 1.64 0.00 2.77"}}}, "run_times": ["a perfect crystal, relaxed in r²SCAN in VASP, 4 runs (1 to 12 atoms): 64 to 1,853 s each on 32 vCPUs (AMD EPYC, Intel Xeon).", "a perfect crystal, relaxed in PBEsol in VASP, 3 runs (1 to 12 atoms): 35 to 659 s each on 32 vCPUs (AMD EPYC, Intel Xeon).", "a perfect crystal, relaxed in RPBE in VASP, 3 runs (1 to 12 atoms): 33 to 1,436 s each on 32 vCPUs (AMD EPYC, Intel Xeon).", "a perfect crystal, relaxed in r²SCAN+rVV10 in VASP, 3 runs (1 to 12 atoms): 77 to 718 s each on 32 vCPUs (AMD EPYC, Intel Xeon).", "a reference gas, relaxed in r²SCAN in VASP, with its vibrations (1 atoms): 48 s on 16 vCPUs (AMD EPYC).", "a reference gas, relaxed in PBEsol in VASP, with its vibrations (1 atoms): 33 s on 16 vCPUs (AMD EPYC).", "a reference gas, relaxed in RPBE in VASP, with its vibrations (1 atoms): 43 s on 16 vCPUs (AMD EPYC).", "a reference gas, relaxed in r²SCAN+rVV10 in VASP, with its vibrations (1 atoms): 65 s on 16 vCPUs (AMD EPYC).", "single points in r²SCAN and r²SCAN+rVV10 in VASP, with Bader charges by critic2, and r²SCAN's levels on the fine mesh, 10 runs (95 to 97 atoms): 2,803 to 5,039 s each on 32 vCPUs (AMD EPYC, Intel Xeon).", "a PBEsol single point in VASP, on the coarse mesh, 10 runs (95 to 97 atoms): 372 to 1,389 s each on 16 vCPUs (AMD EPYC, Intel Xeon).", "a RPBE single point in VASP, on the coarse mesh, 10 runs (95 to 97 atoms): 431 to 755 s each on 16 vCPUs (AMD EPYC, Intel Xeon).", "a search for forms and paths with the learned potential PET-MAD-S 1.6, which only proposes structures (97 atoms): 1,787 s on 8 vCPUs (AMD EPYC).", "a search for forms and paths with the learned potential PET-OMAD-S 1.0, which only proposes structures (97 atoms): 603 s on 8 vCPUs (Intel Xeon).", "the choice of the next runs, with any further paths from the learned potential PET-MAD-S 1.6, 20 runs: 2 to 705 s each on 4 vCPUs (AMD EPYC, Intel Xeon).", "a r²SCAN single point in VASP, to screen a proposed structure, 142 runs (95 to 97 atoms): 400 to 2,671 s each on 16 vCPUs (AMD EPYC, Intel Xeon).", "a r²SCAN relaxation in VASP, with the guest's force constants, 5 runs (96 to 97 atoms): 1,324 to 3,533 s each on 32 vCPUs (AMD EPYC, Intel Xeon).", "a r²SCAN search for a saddle in VASP, with the guest's force constants and a descent to its ends, 12 runs (97 atoms): 1,291 to 9,223 s each on 32 vCPUs (AMD EPYC, Intel Xeon).", "a r²SCAN search for a saddle in VASP, from an elastic band, with the guest's force constants and a descent to its ends, 5 runs (97 atoms): 4,848 to 18,111 s each on 32 vCPUs (AMD EPYC).", "PBEsol single points in VASP, with and without spin, 4 runs (96 to 97 atoms): 1,175 to 1,762 s each on 16 vCPUs (AMD EPYC, Intel Xeon).", "a search for single sites' forms with the learned potential PET-MAD-S 1.6, which only proposes structures, 2 runs (95 atoms): 333 to 685 s each on 4 vCPUs (AMD EPYC).", "a search for single sites' forms with the learned potential PET-OMat-S 1.0, which only proposes structures, 2 runs (95 atoms): 196 to 494 s each on 4 vCPUs (AMD EPYC).", "a r²SCAN relaxation in VASP, 4 runs (95 atoms): 581 to 1,068 s each on 32 vCPUs (AMD EPYC, Intel Xeon).", "a search for the guest's forms at a vacancy with the learned potential PET-MAD-S 1.6, which only proposes structures, 4 runs (96 atoms): 198 to 398 s each on 8 vCPUs (AMD EPYC, Intel Xeon).", "a search for the guest's forms at a vacancy with the learned potential PET-OMAD-S 1.0, which only proposes structures, 2 runs (96 atoms): 98 to 136 s each on 8 vCPUs (AMD EPYC)."]}